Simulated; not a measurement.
{"material": "P-3m1 CaMg₂As₂(10-11) on F-43m BeTe(110)", "family": "junctions of semiconductors and insulators", "design": {"substrate": "BeTe", "film": "CaMg2As2", "fit": 1}, "method": "One abrupt interface between two stoichiometric slabs in vacuum, at 0 K, with the film strained to the substrate. Indices are on the axes of each space group's standard setting. Each crystal was relaxed beforehand in r²SCAN+rVV10 in VASP. The learned potential PET-MAD ranked its faces and endings, and with D3 chose the arrangement, and but for magnetic metals and some other magnets set the film's thinning and inner displacements and each slab's far face, which DFT holds as they are. r²SCAN+rVV10 in our DFT code (PAW, 480 eV, dipole correction) relaxed up to 6 Å on each side of the interface, and the same atoms of each slab alone, for up to three pairs of endings. The values are those of the pair with the highest work of separation less the cost of its two cuts, which is the potential's less what the bare slabs gain in DFT. Band edges are those of the unstrained bulk crystals in HSE06, plus any spin–orbit shift from r²SCAN in VASP, lined up by the atoms' potentials in each slab's middle, and followed to the interface along any field there.", "check_against_measurements": {"summary": "The valence offsets were compared with published measurements on 103 pairs, whatever face was measured, and the conduction offsets on 40, many of them derived from measured gaps. They were 0.91 and 0.93 eV off (root mean square). Half of the valence offsets were within 0.38 eV, but 19 missed by over 1 eV, and the worst by 3.9 eV. Sorted afterwards, those with a face that is said to be made neutral by a partly filled plane, or with a warning of a field, did no better than predicting no change, and those with a gap of over 6 eV were about 1.2 eV off. The work and the dipole are unchecked. About a fifth of the library was added after this comparison: most of its magnets, ordered alloys and semimetals, every crystal of over 24 atoms, and those with Pr, Nd or a noble gas.", "properties": {"valence offset": {"bar": "missed, with a mean error in a change of 0.92 eV, against a bar of 0.35 and 1.76 for predicting no change", "least_change_taken_as_resolved": "0.95 eV"}, "conduction offset": {"bar": "missed, with a mean error in a change of 0.70 eV, against a bar of 0.35 and 1.42 for predicting no change", "least_change_taken_as_resolved": "0.95 eV"}}}, "known_limit": "Our DFT code often warns that a k-mesh, which is shifted off Γ, lacks the crystal's symmetry. For 107 bulk crystals with that warning, the HSE06 gaps were within 0.1 eV of VASP's. Its effect on the slabs is untested.", "warnings": ["Nothing tests how far the two crystals would react in time, or whether this interface could be grown. Other faces, endings or oxygen contents can give very different values."], "substrate": {"formula": "BeTe", "space_group": "F-43m", "lattice_lengths_A": [5.645, 5.645, 5.645], "face": "(110)", "cells_in_the_ending": 1, "outer_planes_before_relaxing": "BeTe, BeTe at 2.0 Å", "on_the_relaxed_bare_face": "each element's outermost atom lies at a depth of 0.0 Å for Te and 0.6 Å for Be", "hse06_gap_eV": 2.38, "r2scan_rvv10_gap_without_spin_orbit_coupling_eV": 2.3, "spin_orbit_coupling_included": true, "bare_ionisation_energy_eV": 5.42, "bare_electron_affinity_eV": 3.03}, "film": {"formula": "CaMg2As2", "space_group": "P-3m1", "lattice_lengths_A": [4.335, 4.335, 7.099], "face": "(10-11)", "cells_in_the_ending": 1, "outer_planes_before_relaxing": "Mg, CaAs at 0.9 Å, As at 1.3 Å, Mg at 2.0 Å", "on_the_relaxed_bare_face": "each element's outermost atom lies at a depth of 0.0 Å for Mg, 0.4 Å for As and 0.8 Å for Ca", "note": "The lattice lengths are the unstrained crystal's, and the bare levels the strained film's.", "hse06_gap_eV": 1.84, "r2scan_rvv10_gap_without_spin_orbit_coupling_eV": 1.64, "spin_orbit_coupling_included": true, "bare_ionisation_energy_eV": 3.9, "bare_electron_affinity_eV": 2.06}, "fit": "4 cells of CaMg₂As₂(10-11) on 6 of BeTe(110), with [11-2-3] along [1-10], in 135.2 Å² and 240 atoms; the film is strained by +1.4% and −4.2% in the plane and +0.8% along its normal", "values": {"valence_offset_eV": 1.11, "conduction_offset_eV": 0.57, "work_of_separation_J_per_m2": 0.28, "shortest_distance_across_A": 2.32, "interface_dipole_eV": -0.41, "alignment": "staggered (type II), with the lower conduction edge in BeTe and the higher valence edge in CaMg₂As₂"}, "standard_errors": {}, "definitions": {"valence_offset_eV": "The film's valence edge less the substrate's.", "conduction_offset_eV": "The film's conduction edge less the substrate's.", "work_of_separation_J_per_m2": "The energy to part the interface into two relaxed slabs, with the film still strained.", "shortest_distance_across_A": "The shortest distance between an atom of the substrate and one of the film.", "interface_dipole_eV": "How far joining raises the film's levels against the substrate's, from where a common vacuum level puts them."}, "search": ["the learned potential PET-MAD, with D3's dispersion, relaxed 32 placings, and has a work of separation of 0.37 J/m² for this one", "BeTe ends, before relaxing and in one cell of its face, in BeTe, BeTe at 2.0 Å", "CaMg₂As₂ ends, before relaxing and in one cell of its face, in Mg, CaAs at 0.9 Å, As at 1.3 Å, Mg at 2.0 Å"], "other_endings": [], "bonding": "shortest distance across 2.32 Å (As–Be, the film's atom first); contacts within 1.17 times their covalent radii and 0.7 Å of both atoms' shortest: As–Be 0.7 per nm² at 2.32 Å, Mg–Te 1.5 per nm² at 2.81–2.99 Å, Ca–Te 0.7 per nm² at 3.64 Å", "structure": {"cell_A": [[-7.983, 0.0, 0.0], [-3.992, -16.935, 0.0], [0.0, 0.0, 53.76]], "symbols": "Be Te Be Te Be Te Be Te Be Te Be Te Be Te Be Te Be Te Be Te Be Te Be Te Be Te Be Te Be Te Be Te Be Te Be Te Be Te Be Te Be Te Be Te Be Te Be Te Be Te Be Te Be Te Be Te Be Te Be Te Be Te Be Te Be Te Be Te Be Te Be Te Be Te Be Te Be Te Be Te Be Te Be Te Be Te Be Te Be Te Be Te Be Te Be Te Be Te Be Te Be Te Be Te Be Te Be Te Be Te Be Te Be Te Be Te Be Te Be Te Mg As Ca As Mg Mg As Ca As Mg Mg As Ca As Mg Mg As Ca As Mg Mg As Ca As Mg Mg As Ca As Mg Mg As Ca As Mg Mg As Ca As Mg Mg As Ca As Mg Mg As Ca As Mg Mg As Ca As Mg Mg As Ca As Mg Mg As Ca As Mg Mg As Ca As Mg Mg As Ca As Mg Mg As Ca As Mg Mg As Ca As Mg Mg As Ca As Mg Mg As Ca As Mg Mg As Ca As Mg Mg As Ca As Mg Mg As Ca As Mg Mg As Ca As Mg Mg As Ca As Mg", "substrate_atoms": 120, "positions_from_the_learned_potential_A": [[-5.98, -8.88, 7.89], [-7.98, -9.99, 7.25], [-7.98, -11.28, 9.33], [-5.98, -7.05, 9.41], [-5.99, -8.48, 11.4], [-7.98, -9.89, 11.38], [-7.98, -11.29, 13.38], [-5.99, -7.06, 13.38], [-5.99, -8.47, 15.37], [-7.98, -9.88, 15.37], [-7.98, -11.29, 17.37], [-5.99, -7.06, 17.37], [-5.99, -8.47, 19.36], [-7.98, -9.88, 19.36], [-7.98, -11.3, 21.32], [-5.99, -7.04, 21.36], [-6.03, -8.42, 23.37], [-7.99, -9.85, 23.3], [-7.96, -11.61, 24.84], [-6.06, -7.17, 25.5], [-5.98, -3.23, 7.89], [-7.98, -4.34, 7.25], [-7.98, -5.63, 9.33], [-5.98, -1.41, 9.41], [-5.99, -2.83, 11.4], [-7.98, -4.25, 11.38], [-7.98, -5.64, 13.38], [-5.99, -1.41, 13.38], [-5.99, -2.82, 15.37], [-7.98, -4.23, 15.37], [-7.98, -5.64, 17.37], [-5.99, -1.41, 17.37], [-5.99, -2.82, 19.36], [-7.98, -4.23, 19.36], [-7.98, -5.64, 21.33], [-5.99, -1.41, 21.36], [-5.98, -2.79, 23.36], [-7.98, -4.22, 23.35], [-8.02, -5.96, 24.94], [-5.92, -1.56, 25.5], [-9.97, -8.88, 7.89], [-3.99, -9.99, 7.25], [-3.99, -11.28, 9.33], [-1.99, -7.05, 9.41], [-9.98, -8.48, 11.4], [-3.99, -9.89, 11.38], [-3.99, -11.29, 13.38], [-2.0, -7.06, 13.38], [-2.0, -8.47, 15.37], [-3.99, -9.88, 15.37], [-3.99, -11.29, 17.37], [-2.0, -7.06, 17.37], [-2.0, -8.47, 19.36], [-3.99, -9.88, 19.36], [-4.01, -11.31, 21.31], [-2.0, -7.05, 21.35], [-2.04, -8.5, 23.31], [-4.05, -9.85, 23.29], [-4.03, -11.65, 24.79], [-2.08, -7.11, 25.32], [-1.99, -3.23, 7.89], [-3.99, -4.34, 7.25], [-3.99, -5.63, 9.33], [-1.99, -1.41, 9.41], [-1.99, -2.83, 11.4], [-3.99, -4.25, 11.38], [-3.99, -5.64, 13.38], [-2.0, -1.41, 13.38], [-2.0, -2.82, 15.37], [-3.99, -4.23, 15.37], [-3.99, -5.64, 17.37], [-2.0, -1.41, 17.37], [-2.0, -2.82, 19.36], [-3.99, -4.23, 19.36], [-3.99, -5.65, 21.32], [-2.0, -1.42, 21.37], [-2.0, -2.83, 23.36], [-4.01, -4.21, 23.32], [-4.11, -5.99, 24.85], [-1.93, -1.52, 25.46], [-5.98, -14.52, 7.89], [-7.98, -15.63, 7.25], [-7.98, -16.92, 9.33], [-5.98, -12.7, 9.41], [-5.99, -14.12, 11.4], [-7.98, -15.54, 11.38], [-3.99, 0.0, 13.38], [-5.99, -12.7, 13.38], [-5.99, -14.11, 15.37], [-7.98, -15.52, 15.37], [-3.99, 0.0, 17.37], [-5.99, -12.7, 17.37], [-5.99, -14.11, 19.36], [-7.98, -15.52, 19.36], [-7.98, -16.93, 21.33], [-5.99, -12.73, 21.38], [-5.98, -14.09, 23.42], [-7.96, -15.52, 23.37], [-3.96, -0.4, 24.89], [-5.99, -12.78, 25.51], [-9.97, -14.52, 7.89], [-3.99, -15.63, 7.25], [-3.99, -16.92, 9.33], [-9.98, -12.7, 9.41], [-9.98, -14.12, 11.4], [-3.99, -15.54, 11.38], [0.0, 0.0, 13.38], [-9.98, -12.7, 13.38], [-9.98, -14.11, 15.37], [-3.99, -15.52, 15.37], [-7.98, 0.0, 17.37], [-9.98, -12.7, 17.37], [-9.98, -14.11, 19.36], [-3.99, -15.52, 19.36], [-4.0, -16.93, 21.33], [-9.98, -12.72, 21.37], [-9.98, -14.12, 23.38], [-3.98, -15.53, 23.36], [-7.88, -0.43, 24.84], [-9.97, -12.72, 25.4], [-2.11, -5.29, 46.51], [-3.87, -7.08, 46.06], [-5.4, -4.35, 45.68], [-7.83, -5.91, 45.46], [-9.53, -7.71, 44.66], [-4.26, -6.91, 43.42], [-5.02, -4.46, 42.68], [-7.52, -5.99, 42.38], [-2.02, -7.54, 42.07], [-2.77, -5.11, 41.39], [-5.44, -4.3, 40.06], [-7.17, -6.1, 39.32], [-9.66, -7.65, 39.05], [-3.17, -4.97, 38.78], [-4.91, -6.76, 38.04], [-7.58, -5.96, 36.72], [-9.31, -7.75, 35.98], [-2.82, -5.07, 35.7], [-5.31, -6.62, 35.43], [-6.04, -4.18, 34.7], [-9.71, -7.61, 33.37], [-2.47, -5.17, 32.68], [-4.95, -6.72, 32.34], [-7.46, -8.25, 32.07], [-8.21, -5.8, 31.3], [-2.93, -4.98, 30.06], [-4.63, -6.8, 29.33], [-7.04, -8.36, 28.91], [-8.62, -5.58, 28.68], [-2.39, -7.45, 28.15], [-1.11, -1.05, 46.51], [-2.88, -2.84, 46.06], [-4.4, -0.11, 45.68], [-6.84, -1.67, 45.46], [-8.53, -3.48, 44.66], [-3.26, -2.68, 43.42], [-4.02, -0.23, 42.68], [-6.52, -1.76, 42.38], [-1.03, -3.31, 42.07], [-1.77, -0.87, 41.39], [-4.45, -0.07, 40.06], [-6.18, -1.86, 39.32], [-8.67, -3.41, 39.05], [-2.18, -0.73, 38.78], [-3.91, -2.53, 38.04], [-6.58, -1.72, 36.72], [-8.31, -3.52, 35.98], [-1.82, -0.83, 35.7], [-4.31, -2.39, 35.43], [-9.04, -16.88, 34.7], [-8.72, -3.38, 33.37], [-1.5, -0.93, 32.73], [-3.97, -2.5, 32.36], [-6.47, -4.02, 32.09], [-7.24, -1.57, 31.39], [-1.98, -0.79, 30.13], [-3.7, -2.57, 29.33], [-6.12, -4.11, 29.02], [-7.68, -1.41, 28.83], [-1.5, -3.12, 28.06], [-4.1, -13.75, 46.51], [-5.87, -15.54, 46.06], [-7.4, -12.82, 45.68], [-9.83, -14.38, 45.46], [-11.53, -16.18, 44.66], [-6.26, -15.38, 43.42], [-7.01, -12.93, 42.68], [-9.52, -14.46, 42.38], [-4.02, -16.01, 42.07], [-4.77, -13.57, 41.39], [-7.44, -12.77, 40.06], [-9.17, -14.56, 39.32], [-11.66, -16.11, 39.05], [-5.17, -13.43, 38.78], [-6.9, -15.23, 38.04], [-9.57, -14.42, 36.72], [-11.3, -16.22, 35.98], [-4.81, -13.53, 35.7], [-7.31, -15.09, 35.43], [-8.04, -12.65, 34.7], [-11.71, -16.08, 33.37], [-4.49, -13.64, 32.72], [-6.97, -15.18, 32.37], [-9.46, -16.73, 32.11], [-10.22, -14.28, 31.39], [-4.96, -13.48, 30.12], [-6.69, -15.29, 29.31], [-9.13, -16.86, 29.07], [-10.64, -14.16, 28.83], [-4.44, -15.9, 28.29], [-3.1, -9.52, 46.51], [-4.87, -11.31, 46.06], [-6.4, -8.58, 45.68], [-8.83, -10.14, 45.46], [-10.53, -11.94, 44.66], [-5.26, -11.14, 43.42], [-6.02, -8.7, 42.68], [-8.52, -10.23, 42.38], [-3.02, -11.78, 42.07], [-3.77, -9.34, 41.39], [-6.44, -8.54, 40.06], [-8.17, -10.33, 39.32], [-10.66, -11.88, 39.05], [-4.17, -9.2, 38.78], [-5.9, -11.0, 38.04], [-8.58, -10.19, 36.72], [-10.31, -11.98, 35.98], [-3.82, -9.3, 35.7], [-6.31, -10.85, 35.43], [-7.04, -8.42, 34.7], [-10.71, -11.84, 33.37], [-3.47, -9.41, 32.69], [-5.96, -10.94, 32.34], [-8.45, -12.49, 32.08], [-9.2, -10.05, 31.32], [-3.92, -9.25, 30.07], [-5.63, -11.05, 29.28], [-8.07, -12.63, 28.96], [-9.59, -9.91, 28.71], [-3.37, -11.72, 28.19]], "relaxed_positions_A": [[-5.98, -8.88, 7.89], [-7.98, -9.99, 7.25], [-7.98, -11.28, 9.33], [-5.98, -7.05, 9.41], [-5.99, -8.48, 11.4], [-7.98, -9.89, 11.38], [-7.98, -11.29, 13.38], [-5.99, -7.06, 13.38], [-5.99, -8.47, 15.37], [-7.98, -9.88, 15.37], [-7.98, -11.29, 17.37], [-5.99, -7.06, 17.37], [-5.99, -8.47, 19.36], [-7.98, -9.88, 19.36], [-7.99, -11.3, 21.33], [-6.01, -7.04, 21.37], [-6.07, -8.38, 23.41], [-8.01, -9.84, 23.3], [-7.97, -11.59, 24.86], [-6.1, -7.24, 25.58], [-5.98, -3.23, 7.89], [-7.98, -4.34, 7.25], [-7.98, -5.63, 9.33], [-5.98, -1.41, 9.41], [-5.99, -2.83, 11.4], [-7.98, -4.25, 11.38], [-7.98, -5.64, 13.38], [-5.99, -1.41, 13.38], [-5.99, -2.82, 15.37], [-7.98, -4.23, 15.37], [-7.98, -5.64, 17.37], [-5.99, -1.41, 17.37], [-5.99, -2.82, 19.36], [-7.98, -4.23, 19.36], [-8.0, -5.59, 21.44], [-6.0, -1.43, 21.37], [-6.05, -2.85, 23.38], [-8.0, -4.31, 23.55], [-8.15, -5.95, 26.04], [-5.93, -1.54, 25.49], [-9.97, -8.88, 7.89], [-3.99, -9.99, 7.25], [-3.99, -11.28, 9.33], [-1.99, -7.05, 9.41], [-9.98, -8.48, 11.4], [-3.99, -9.89, 11.38], [-3.99, -11.29, 13.38], [-2.0, -7.06, 13.38], [-2.0, -8.47, 15.37], [-3.99, -9.88, 15.37], [-3.99, -11.29, 17.37], [-2.0, -7.06, 17.37], [-2.0, -8.47, 19.36], [-3.99, -9.88, 19.36], [-4.02, -11.3, 21.33], [-2.0, -7.04, 21.34], [-2.05, -8.49, 23.3], [-4.07, -9.84, 23.29], [-4.04, -11.62, 24.81], [-2.15, -7.17, 25.31], [-1.99, -3.23, 7.89], [-3.99, -4.34, 7.25], [-3.99, -5.63, 9.33], [-1.99, -1.41, 9.41], [-1.99, -2.83, 11.4], [-3.99, -4.25, 11.38], [-3.99, -5.64, 13.38], [-2.0, -1.41, 13.38], [-2.0, -2.82, 15.37], [-3.99, -4.23, 15.37], [-3.99, -5.64, 17.37], [-2.0, -1.41, 17.37], [-2.0, -2.82, 19.36], [-3.99, -4.23, 19.36], [-4.01, -5.65, 21.35], [-2.0, -1.44, 21.38], [-1.96, -2.9, 23.38], [-4.04, -4.24, 23.37], [-4.18, -6.02, 24.96], [-1.96, -1.49, 25.43], [-5.98, -14.52, 7.89], [-7.98, -15.63, 7.25], [-7.98, -16.92, 9.33], [-5.98, -12.7, 9.41], [-5.99, -14.12, 11.4], [-7.98, -15.54, 11.38], [-3.99, 0.0, 13.38], [-5.99, -12.7, 13.38], [-5.99, -14.11, 15.37], [-7.98, -15.52, 15.37], [-3.99, 0.0, 17.37], [-5.99, -12.7, 17.37], [-5.99, -14.11, 19.36], [-7.98, -15.52, 19.36], [-7.99, -16.96, 21.34], [-6.0, -12.72, 21.36], [-6.0, -14.1, 23.41], [-7.98, -15.52, 23.34], [-3.99, -0.38, 24.87], [-6.01, -12.77, 25.48], [-9.97, -14.52, 7.89], [-3.99, -15.63, 7.25], [-3.99, -16.92, 9.33], [-9.98, -12.7, 9.41], [-9.98, -14.12, 11.4], [-3.99, -15.54, 11.38], [0.0, 0.0, 13.38], [-9.98, -12.7, 13.38], [-9.98, -14.11, 15.37], [-3.99, -15.52, 15.37], [-7.98, 0.0, 17.37], [-9.98, -12.7, 17.37], [-9.98, -14.11, 19.36], [-3.99, -15.52, 19.36], [-4.0, -16.96, 21.33], [-9.99, -12.71, 21.35], [-9.99, -14.11, 23.36], [-4.0, -15.52, 23.35], [-7.9, -0.4, 24.86], [-9.99, -12.73, 25.38], [-2.06, -5.27, 46.5], [-3.83, -7.06, 46.05], [-5.35, -4.33, 45.67], [-7.79, -5.89, 45.45], [-9.49, -7.69, 44.65], [-4.22, -6.89, 43.41], [-4.97, -4.44, 42.67], [-7.48, -5.97, 42.37], [-1.98, -7.52, 42.06], [-2.73, -5.09, 41.38], [-5.4, -4.28, 40.05], [-7.13, -6.08, 39.31], [-9.62, -7.63, 39.04], [-3.13, -4.95, 38.77], [-4.86, -6.74, 38.03], [-7.53, -5.94, 36.71], [-9.26, -7.73, 35.97], [-2.77, -5.05, 35.69], [-5.26, -6.6, 35.43], [-6.0, -4.16, 34.69], [-9.67, -7.59, 33.36], [-2.38, -5.16, 32.54], [-4.9, -6.7, 32.32], [-7.41, -8.22, 32.02], [-8.12, -5.81, 31.27], [-2.9, -4.93, 29.95], [-4.57, -6.77, 29.28], [-6.94, -8.42, 28.92], [-8.54, -5.51, 28.29], [-2.39, -7.49, 28.08], [-1.06, -1.03, 46.5], [-2.83, -2.82, 46.05], [-4.36, -0.09, 45.67], [-6.79, -1.65, 45.45], [-8.49, -3.46, 44.65], [-3.22, -2.66, 43.41], [-3.97, -0.21, 42.67], [-6.48, -1.74, 42.37], [-0.98, -3.29, 42.06], [-1.73, -0.85, 41.38], [-4.4, -0.05, 40.05], [-6.13, -1.84, 39.31], [-8.62, -3.39, 39.04], [-2.13, -0.71, 38.77], [-3.86, -2.51, 38.03], [-6.53, -1.7, 36.71], [-8.26, -3.5, 35.97], [-1.77, -0.81, 35.69], [-4.27, -2.37, 35.43], [-8.99, -16.86, 34.69], [-8.67, -3.36, 33.36], [-1.45, -0.92, 32.7], [-3.92, -2.47, 32.35], [-6.43, -4.01, 32.05], [-7.2, -1.55, 31.38], [-1.92, -0.75, 30.12], [-3.63, -2.52, 29.28], [-6.06, -4.02, 29.04], [-7.62, -1.37, 28.81], [-1.46, -2.99, 27.97], [-4.06, -13.73, 46.5], [-5.82, -15.52, 46.05], [-7.35, -12.8, 45.67], [-9.78, -14.36, 45.45], [-11.48, -16.16, 44.65], [-6.21, -15.36, 43.41], [-6.97, -12.91, 42.67], [-9.47, -14.44, 42.37], [-3.97, -15.99, 42.06], [-4.72, -13.55, 41.38], [-7.39, -12.75, 40.05], [-9.12, -14.54, 39.31], [-11.61, -16.09, 39.04], [-5.12, -13.41, 38.77], [-6.86, -15.21, 38.03], [-9.53, -14.4, 36.71], [-11.26, -16.2, 35.97], [-4.77, -13.51, 35.69], [-7.26, -15.07, 35.43], [-7.99, -12.63, 34.69], [-11.66, -16.06, 33.36], [-4.44, -13.62, 32.69], [-6.92, -15.16, 32.37], [-9.41, -16.72, 32.1], [-10.17, -14.27, 31.39], [-4.89, -13.46, 30.1], [-6.63, -15.26, 29.3], [-9.08, -16.81, 29.12], [-10.56, -14.14, 28.81], [-4.36, -15.88, 28.31], [-3.06, -9.5, 46.5], [-4.82, -11.29, 46.05], [-6.35, -8.56, 45.67], [-8.78, -10.12, 45.45], [-10.48, -11.92, 44.65], [-5.21, -11.12, 43.41], [-5.97, -8.68, 42.67], [-8.47, -10.21, 42.37], [-2.98, -11.76, 42.06], [-3.72, -9.32, 41.38], [-6.4, -8.52, 40.05], [-8.12, -10.31, 39.31], [-10.62, -11.86, 39.04], [-4.13, -9.18, 38.77], [-5.86, -10.98, 38.03], [-8.53, -10.17, 36.71], [-10.26, -11.96, 35.97], [-3.77, -9.28, 35.69], [-6.26, -10.83, 35.43], [-6.99, -8.4, 34.69], [-10.67, -11.82, 33.36], [-3.42, -9.39, 32.66], [-5.9, -10.93, 32.34], [-8.41, -12.47, 32.08], [-9.15, -10.03, 31.31], [-3.85, -9.22, 30.06], [-5.56, -11.03, 29.26], [-8.02, -12.61, 29.08], [-9.51, -9.89, 28.69], [-3.29, -11.7, 28.22]], "largest_force_eV_per_A": 0.078}, "run_times": ["structure search with the learned potential PET-MAD and D3 (240 atoms): 592 s on 16 vCPUs (AMD EPYC).", "r²SCAN+rVV10 potentials and edges of a bulk crystal in our DFT code, 2 runs (2 to 5 atoms): 4 to 8 s each on 16 vCPUs (AMD EPYC).", "HSE06 band edges of a bulk crystal in our DFT code, 2 runs (2 to 5 atoms): 6 to 8 s each on 16 vCPUs (AMD EPYC, Intel Xeon).", "r²SCAN+rVV10 relaxation of a slab in our DFT code, 3 runs (120 to 240 atoms): 115 to 1,869 s each on 16 vCPUs (Intel Xeon).", "r²SCAN+rVV10 single point of a slab in our DFT code, 3 runs (120 to 240 atoms): 181 to 1,231 s each on 16 vCPUs (Intel Xeon)."]}